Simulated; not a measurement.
{"formula": "La6Sb4O12Te3", "space_group": "Fd-3m", "property": "phonon spectrum", "method": {"name": "harmonic phonons by finite displacements in r²SCAN", "program": "The DFT code for the forces and phonopy 4.13 for the interpolation, with our own scripts for the force constants and sums", "known_error": "In our tests of r²SCAN on insulators without moments, the highest optical frequency at Γ, without any longitudinal shift, was typically 1.3% from the measured one (91 crystals) and the entropy at 298 K 1.2% (62), with nine in ten within about 6 and 4%, but one soft polar mode was 30% too low."}, "notes": ["The force constants are from frozen waves at 2 distinct wavevectors, on a superlattice that is at least 15 Å across.", "The LO–TO splitting is from Born charges and ε∞ found by perturbation theory with r²SCAN.", "The sums over the modes are given whether or not the crystal survives to each temperature, and leave out anharmonicity and thermal expansion.", "An instability between the calculated wavevectors could be missed, as could a weak one to a uniform strain.", "The Debye temperature is that of a Debye spectrum with the same mean frequency, and can lie far from the usual one, which rests on the sound waves.", "The dispersion's lines are in the reciprocal axes of the conventional cell, and run from Γ up to the wave that doubles the primitive cell. A point with * is interpolated, which is least sure for the lowest branches, and can make a real mode imaginary. At ζ = 0 the longitudinal modes have their shift for that direction. Only the lowest and the highest modes are listed, and … stands for the rest.", "The values leave out spin–orbit coupling."], "values": {"has_imaginary_modes": false, "highest_frequency_cm-1": 639, "optical_frequencies_at_gamma_cm-1": [53, 53, 60, 60, 60, 63, 63, 63, 67, 67, 67, 68, 68, 68, 70, 70, 70, 78, 78, 83, 84, 84, 84, 85, 85, 85, 85, 85, 85, 88, 88, 88, 106, 106, 110, 110, 110, 113, 113, 113, 121, 121, 121, 123, 131, 134, 134, 134, 144, 144, 144, 144, 144, 147, 147, 147, 149, 153, 154, 154, 157, 157, 157, 161, 161, 161, 162, 162, 162, 173, 173, 173, 176, 176, 176, 207, 209, 209, 209, 242, 242, 242, 253, 253, 253, 267, 267, 267, 278, 278, 286, 286, 286, 293, 295, 295, 302, 302, 302, 324, 324, 324, 347, 347, 347, 350, 350, 362, 362, 362, 366, 366, 366, 380, 380, 380, 393, 393, 411, 411, 411, 414, 457, 475, 475, 475, 475, 475, 475, 505, 505, 505, 505, 505, 550, 550, 561, 561, 561, 565, 572, 572, 572, 580, 580, 580, 639], "frequencies_at_zone_boundary_cm-1": {"X": [38, 38, 48, 48, 58, 58, 58, 58, 61, 61, 65, 65, 67, 67, 68, 68, 70, 70, 75, 75, 79, 79, 81, 81, 82, 82, 90, 90, 93, 93, 95, 95, 98, 98, 107, 107, 109, 109, 110, 110, 114, 114, 117, 117, 119, 119, 122, 122, 124, 124, 125, 125, 138, 138, 140, 140, 143, 143, 145, 145, 150, 150, 155, 155, 157, 157, 165, 165, 167, 167, 168, 168, 170, 170, 171, 171, 175, 175, 221, 221, 224, 224, 237, 237, 248, 248, 252, 252, 272, 272, 277, 277, 280, 280, 284, 284, 292, 292, 299, 299, 300, 300, 326, 326, 340, 340, 353, 353, 359, 359, 360, 360, 366, 366, 368, 368, 375, 375, 382, 382, 403, 403, 422, 422, 438, 438, 459, 459, 483, 483, 502, 502, 518, 518, 524, 524, 534, 534, 535, 535, 536, 536, 565, 565, 581, 581, 590, 590, 609, 609]}, "dispersion_cm-1": {"(ζ, 0, 0)": {"ζ = 0": [0, 0, 0, 53, 53, 60, 60, 60, 63, 63, 66, 67, 67, 67, 68, 68, 68, 70, 70, 78, 78, 81, 83, 84, 84, 85, 85, 85, 85, 85, 85, 88, 88, 88, "…", 565, 572, 572, 572, 580, 580, 597, 639], "ζ = 1/2*": [24, 24, 47, 54, 54, 54, 56, 60, 60, 60, 65, 66, 66, 66, 68, 68, 68, 69, 73, 77, 77, 80, 80, "…", 569, 586, 586, 586, 592, 630], "ζ = 1": [38, 38, 48, 48, 57, 57, 58, 58, 61, 61, 65, 65, 67, 67, 68, 68, 70, 70, 75, 75, 79, 79, 81, 81, 82, 82, 90, 90, 93, 93, "…", 536, 536, 565, 565, 581, 581, 590, 590, 609, 609]}, "(ζ, ζ, 0)": {"ζ = 0": [0, 0, 0, 53, 53, 60, 60, 60, 63, 63, 66, 67, 67, 67, 68, 68, 68, 70, 70, 78, 78, 81, 83, 84, 84, 85, 85, 85, 85, 85, 85, 88, 88, 88, "…", 565, 572, 572, 572, 580, 580, 597, 639], "ζ = 1/2*": [35, 36, 52, 53, 54, 56, 56, 58, 59, 60, 60, 61, 62, 64, 67, "…", 580, 583, 595, 601, 624], "ζ = 1": [38, 38, 48, 48, 57, 57, 58, 58, 61, 61, 65, 65, 67, 67, 68, 68, 70, 70, 75, 75, 79, 79, 81, 81, 82, 82, 90, 90, 93, 93, "…", 536, 536, 565, 565, 581, 581, 590, 590, 609, 609]}, "(ζ, ζ, ζ)": {"ζ = 0": [0, 0, 0, 53, 53, 60, 60, 60, 63, 63, 66, 67, 67, 67, 68, 68, 68, 70, 70, 78, 78, 81, 83, 84, 84, 85, 85, 85, 85, 85, 85, 88, 88, 88, "…", 565, 572, 572, 572, 580, 580, 597, 639], "ζ = 1/4*": [22, 22, 41, 54, 54, 59, 59, 59, 60, 60, 60, 61, 61, 66, 66, 70, 72, 73, 73, 78, 78, 82, 82, 82, "…", 574, 574, 575, 581, 581, 601, 633], "ζ = 1/2*": [39, 39, 45, 45, 56, 57, 57, 58, 58, 60, 60, 60, 66, 66, 66, 69, 72, 75, 75, 75, 75, 81, 84, "…", 576, 576, 578, 581, 581, 609, 623]}}, "density_of_states": {"bin_width_cm-1": 40, "percent_of_modes": [1, 13, 16, 13, 8, 3, 6, 6, 6, 6, 3, 2, 4, 4, 4, 1]}, "mean_frequency_cm-1": 246, "mean_frequency_by_element_cm-1": {"La": 125, "Sb": 158, "O": 375, "Te": 89}, "debye_temperature_of_the_mean_frequency_K": 471, "widest_gap_cm-1": 26, "branch_groups": [{"branches": 78, "range_cm-1": [0, 181], "kinetic_energy_percent": {"La": 44, "Sb": 27, "Te": 23}}, {"branches": 24, "range_cm-1": [207, 303], "kinetic_energy_percent": {"O": 95}}, {"branches": 48, "range_cm-1": [324, 639], "kinetic_energy_percent": {"O": 93}}], "zero_point_energy_meV_per_atom": 45.7, "vibrational_free_energy_meV_per_atom": {"50 K": 45, "100 K": 42, "200 K": 25, "298 K": 0, "600 K": -118, "1000 K": -332}, "vibrational_entropy_J_per_K_mol_atoms": {"50 K": 3.5, "100 K": 9.9, "200 K": 20.8, "298 K": 28.9, "600 K": 44.9, "1000 K": 57.4}, "isochoric_heat_capacity_J_per_K_mol_atoms": {"50 K": 6.4, "100 K": 12.4, "200 K": 18.8, "298 K": 21.5, "600 K": 24.0, "1000 K": 24.6}, "isochoric_specific_heat_at_298_K_J_per_g_K": 0.284, "mean_on_site_force_constant_N_per_m": {"La": 154, "Sb": 273, "O": 149, "Te": 75}, "rms_displacement_along_one_axis_at_298_K_Å": {"La": 0.079, "Sb": 0.08, "O": 0.091, "Te": 0.109}, "rms_displacement_along_one_axis_at_0_K_Å": {"La": 0.034, "Sb": 0.035, "O": 0.059, "Te": 0.042}}, "structure": {"origin_choice": 2, "cell": {"a": 15.726}, "sites": [["La", "48f", 0.3281, 0.125, 0.125], ["Sb", "32e", 0.2834, 0.2834, 0.2834], ["O", "96g", 0.0311, 0.0311, 0.8449], ["Te", "8a", 0.125, 0.125, 0.125], ["Te", "16d", 0.5, 0.5, 0.5]], "relaxed_in": "r²SCAN", "starting_structure": "a guess, made by putting other elements into another crystal's structure, and relaxing or resizing it with learned potentials"}, "ground_state": {"method": "r²SCAN", "program": "dft", "energy_above_hull_meV_per_atom": 0, "magnetic_order": "none"}, "notes_on_the_results": {"notes": ["The optical frequencies at Γ are without the shift of the longitudinal modes, which takes none above the highest.", "The zone's boundary is listed only where a wave doubles the cell. The softest mode there has 41% of its kinetic energy on La, 28% on Te and 23% on Sb, and moves the atoms mostly across the wavevector.", "The remaining notes are on the crystal's structure and ground state.", "At its size, the gap in r²SCAN is typically 20 to 40% too narrow, by our tests, and can be under half the real one."]}, "run_times": {"this_property": ["r²SCAN single point, 22 runs: from 17 s (50 atoms, 4×4×4 k-mesh) to 5.4 min (100 atoms, 32 k-points) on 16 vCPUs, summing to 67 min.", "r²SCAN DFPT permittivity and Born charges with their ground state (50 atoms, 3×3×3 k-mesh, further k-points of its own for the field's response): 2.7 min on 16 vCPUs (AMD EPYC).", "phonopy, phonon spectrum and thermal properties from given force constants (50 atoms): 6 s on 4 vCPUs (AMD EPYC).", "phonopy, phonon density of states from given force constants (50 atoms): 2 s on 4 vCPUs (AMD EPYC).", "phonopy, phonon dispersion from given force constants (50 atoms): 2 s on 4 vCPUs (AMD EPYC).", "Together these used 19 vCPU-hours."]}}